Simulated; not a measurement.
{"material": "amorphous Si₉₄Ta₆ oxide", "family": "silicate, aluminate and oxynitride glasses", "design": {"Al": 0, "Mg": 0, "Sr": 0, "La": 0, "Y": 0, "Sc": 0, "Ta": 6, "Ti": 0, "nitrogen": 0}, "nominal_atomic_percent": {"Si": 31.02, "Ta": 1.98, "O": 67.0}, "method": "One small cell of this glass, which a learned potential quenched from the melt. r²SCAN in the DFT code relaxed the atoms without spin, in a cell whose volume the potential had set, and HSE06 was run on the result. A gap lies between a cell's highest filled and lowest empty levels at Γ, so tail and defect states count. The formation energy is from the elements' crystals and O₂ and N₂ molecules, with no correction. The quench is many orders of magnitude faster than any real melt's, and the glass has no hydrogen or pores, so a deposited film may be denser or lighter. This composition may crystallise or unmix when it is really melted.", "check_against_measurements": "None of these values has been checked against measurements.", "atoms_in_the_cell": {"O": 55, "Si": 25, "Ta": 2}, "shows_crystalline_order": false, "formation_energy_ev_per_atom": -2.908, "r2scan_gap_ev": 4.442, "hse06_gap_ev": 5.623, "relaxation": {"converged": true, "steps": 5, "energy_change_ev": -0.081, "largest_force_left_ev_per_angstrom": 0.058}, "structure_from_the_learned_potential": {"cubic_cell_side_angstrom": 10.826, "positions_angstrom": {"O": [[3.489, 0.926, 2.675], [3.458, 7.439, 2.647], [6.168, 6.599, 10.782], [7.836, 4.926, 6.689], [4.514, 4.521, 7.377], [6.581, 0.579, 0.453], [0.799, 3.972, 10.313], [0.634, 7.173, 3.064], [10.414, 4.108, 1.726], [6.788, 9.042, 10.133], [4.192, 1.397, 6.897], [5.261, 6.327, 5.729], [2.114, 2.99, 1.564], [8.598, 2.469, 0.592], [3.614, 2.716, 9.081], [6.752, 9.342, 1.946], [7.814, 3.993, 2.519], [0.842, 0.832, 1.978], [1.835, 5.517, 1.547], [2.164, 0.194, 5.545], [10.23, 4.225, 7.908], [10.023, 7.128, 0.74], [8.391, 2.458, 7.464], [8.871, 8.049, 2.973], [2.781, 5.728, 4.154], [2.25, 9.515, 9.624], [2.832, 0.804, 0.247], [6.502, 4.728, 9.053], [6.232, 7.55, 3.616], [7.084, 0.199, 6.848], [5.451, 0.501, 4.548], [8.482, 7.129, 9.476], [0.12, 9.281, 1.721], [9.591, 3.43, 5.422], [6.105, 1.965, 8.549], [1.584, 2.176, 6.682], [0.572, 10.645, 7.738], [0.262, 0.188, 10.364], [8.273, 0.726, 9.338], [5.851, 4.059, 0.743], [10.338, 0.887, 5.467], [9.078, 0.051, 1.055], [2.03, 4.737, 8.209], [7.478, 9.685, 4.523], [4.516, 9.62, 0.452], [5.632, 2.464, 2.84], [5.442, 4.994, 3.142], [9.62, 2.135, 3.118], [3.618, 2.422, 4.68], [7.849, 1.495, 4.79], [4.071, 5.146, 9.912], [10.536, 8.729, 9.358], [0.145, 6.254, 9.269], [4.348, 0.128, 9.096], [6.245, 7.231, 8.188]], "Si": [[3.463, 10.382, 10.302], [2.33, 1.394, 1.647], [9.034, 3.808, 6.906], [10.284, 7.88, 2.164], [6.211, 3.851, 2.295], [9.383, 1.984, 4.698], [2.953, 1.623, 5.92], [2.113, 6.478, 2.845], [10.006, 7.324, 9.95], [5.64, 5.105, 10.376], [0.829, 0.71, 6.398], [10.687, 10.729, 1.093], [6.933, 0.234, 5.2], [7.364, 8.654, 3.258], [4.589, 1.57, 3.662], [6.124, 9.838, 0.566], [1.085, 4.153, 1.081], [0.724, 9.968, 9.222], [3.51, 4.281, 8.637], [7.472, 1.284, 8.033], [6.928, 7.521, 9.658], [9.12, 3.178, 1.976], [8.125, 0.985, 0.115], [4.56, 1.569, 8.44], [0.571, 4.756, 8.906]], "Ta": [[6.139, 5.55, 7.295], [4.673, 6.471, 3.92]]}}, "structure_relaxed_by_dft": {"cubic_cell_side_angstrom": 10.826, "positions_angstrom": {"O": [[3.504, 0.914, 2.631], [3.465, 7.438, 2.652], [6.161, 6.597, 10.791], [7.845, 4.897, 6.739], [4.514, 4.574, 7.401], [6.579, 0.592, 0.448], [0.81, 3.994, 10.336], [0.635, 7.194, 3.084], [10.401, 4.12, 1.735], [6.781, 9.048, 10.153], [4.182, 1.373, 6.878], [5.282, 6.329, 5.73], [2.106, 3.006, 1.588], [8.574, 2.48, 0.611], [3.629, 2.73, 9.043], [6.73, 9.381, 1.959], [7.807, 3.996, 2.544], [0.844, 0.828, 1.967], [1.828, 5.527, 1.579], [2.147, 0.161, 5.542], [10.242, 4.189, 7.935], [10.062, 7.099, 0.747], [8.431, 2.403, 7.437], [8.863, 8.065, 2.923], [2.8, 5.747, 4.167], [2.256, 9.539, 9.597], [2.798, 0.843, 0.205], [6.489, 4.755, 9.053], [6.224, 7.543, 3.583], [7.081, 0.178, 6.836], [5.453, 0.484, 4.537], [8.483, 7.133, 9.513], [0.135, 9.268, 1.683], [9.597, 3.424, 5.433], [6.119, 1.972, 8.512], [1.578, 2.149, 6.669], [0.561, 10.638, 7.73], [0.271, 0.201, 10.35], [8.273, 0.726, 9.339], [5.864, 4.044, 0.738], [10.333, 0.873, 5.461], [9.085, 0.058, 1.046], [2.03, 4.744, 8.216], [7.484, 9.668, 4.519], [4.492, 9.654, 0.462], [5.641, 2.45, 2.843], [5.402, 4.975, 3.125], [9.622, 2.145, 3.13], [3.592, 2.378, 4.664], [7.846, 1.483, 4.782], [4.062, 5.141, 9.944], [10.543, 8.736, 9.39], [0.146, 6.261, 9.248], [4.373, 0.149, 9.103], [6.257, 7.241, 8.201]], "Si": [[3.454, 10.407, 10.289], [2.322, 1.407, 1.63], [9.05, 3.789, 6.921], [10.3, 7.876, 2.158], [6.211, 3.847, 2.295], [9.38, 1.978, 4.715], [2.936, 1.583, 5.906], [2.116, 6.498, 2.871], [10.019, 7.322, 9.965], [5.636, 5.107, 10.381], [0.822, 0.685, 6.386], [10.698, 10.722, 1.071], [6.937, 0.215, 5.189], [7.357, 8.648, 3.246], [4.582, 1.55, 3.656], [6.102, 9.857, 0.568], [1.082, 4.173, 1.105], [0.722, 9.977, 9.213], [3.513, 4.302, 8.653], [7.478, 1.259, 8.018], [6.93, 7.52, 9.679], [9.113, 3.185, 1.992], [8.125, 0.991, 0.118], [4.567, 1.578, 8.415], [0.576, 4.756, 8.921]], "Ta": [[6.148, 5.573, 7.3], [4.667, 6.458, 3.927]]}}, "run_times": ["a learned potential's quench at 7 K/ps in LAMMPS, 4 melts to a run, 4 runs (400 atoms): 2,537 to 4,222 s each on 4 vCPUs (AMD EPYC).", "a learned potential's quench of 6 small cells in LAMMPS (79 atoms): 173 s on 4 vCPUs (AMD EPYC).", "r²SCAN relaxation, 6 runs (79 to 82 atoms): 18 to 71 s each on 16 vCPUs (AMD EPYC, Intel Xeon).", "r²SCAN single point, 6 runs (79 to 82 atoms): 4 to 13 s each on 16 vCPUs (AMD EPYC, Intel Xeon).", "HSE06 single point, 6 runs (79 to 82 atoms): 14 to 21 s each on 16 vCPUs (AMD EPYC)."]}